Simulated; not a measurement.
{"reaction": "Rh(hfac)(CO)2 + AlH(CH3)2 → RhH(CO)2 + Al(hfac)(CH3)2", "what": "Exchange of ligands in the gas: hfac on Rh changes places with H on the Al of AlH(CH3)2.", "abbreviations": {"hfac": "hexafluoroacetylacetonate, C5HO2F6"}, "about": "One reaction of two uncharged molecules in the gas. The first is a precursor for atomic layer or chemical vapour deposition, a fragment of one or the product of its earlier exchanges, and the other a co-reactant, etchant, by-product or radical that it may meet. Such reactions run where doses overlap, and are only analogues of those on a surface. The reaction was listed by rule, so the same pair may react faster in another way, and its molecules may never have been made. Each is taken as a monomer, though some, such as BH3 and many of Al's, dimerise. Formulas show which atoms are joined, and no multiple bonds.", "method": {"program": "PySCF 2.15.1, in Gaussian basis sets with density fitting. Elements beyond Kr have scalar-relativistic core potentials, and lighter ones no relativity.", "search": "The learned potential OrbMol-v2 searched each molecule's shapes, conformers and spins. It sought the path from random guesses with the bonds half made, and by drawing the free molecules together, and followed each saddle down on both sides. Isomers of one complex are taken to interconvert freely.", "structures": "The lowest few forms of each molecule and the lowest path's saddles were relaxed in ωB97X-D3(BJ), in def2-TZVP with def2-SVP on C and H. So were that path's intermediates, and the reactants' complex and the deepest one where the potential binds them by over 34 kJ/mol, in one whole spin. That functional also gave the harmonic vibrations (by finite differences), the dipoles, the Mayer bond orders and the Hirshfeld charges, whose free atoms are spherical, spin-restricted Hartree–Fock ones.", "energies": "Single points on those structures in def2-TZVPD, with no counterpoise correction. ωB97M-V is the main method, and each molecule has the spin that is lowest in it. Open shells are unrestricted, and so is a singlet saddle, pair's complex or molecule with a partly filled d shell, where ωB97X-D3(BJ) finds that lower. Those states were tested for stability only in that functional, from which the others start. The d⁰ molecules of Cr, Ru and Os were tested too, unless a doubt says otherwise, but are taken as open shells only where all four functionals prefer that by 8 kJ/mol or more, since exact exchange favours it. Other singlet molecules are restricted and untested. r²SCAN has no exact exchange, and usually puts barriers too low. Spin–orbit coupling is left out, but for the levels of free O, OH and halogen atoms, which are from separate first-order PBE0 runs in our DFT code.", "thermal_terms": "Ideal gases at 1 bar, of rigid rotors with unscaled harmonic vibrations, each in one conformer. The entropy of modes under about 100 cm⁻¹ is damped by Grimme's formula. All the methods share these terms.", "rates": "Transition-state theory from the free reactants over each saddle, with Eckart's tunnelling. That is in series with their meeting, as hard spheres 5 Å across, and with the products' parting, by detailed balance with such a meeting (or for a single product, with its falling apart at kT/h). They're forward rates, in the limit of high pressure, with any complex in a steady state. An error of 10 kJ/mol changes one eightfold at 300 °C. The shared entropies' error can be tenfold too, and isn't in the spread."}, "known_errors": ["Against measurements on small molecules, ωB97M-V missed three of our five marks. Its reaction enthalpies are off by 7 kJ/mol on average (8%) in 27 cases with no transition metal, which passed, and by 20 (24%) in 14 with one, which missed. Its 16 rates of abstraction are off threefold on average, which passed. Its 12 other rates are off twentyfold, and their changes between like cases by 106%, which missed. The worst are its only two of transition metals: Ti(NMe2)4 with NH3 is ten million times too slow, for no known reason, and Fe(CO)4 with H2, which changes spin, 20,000 times too fast. Its 20 activation energies are off by 7 kJ/mol (42%), which missed. In that order CCSD(T), which lacks that Ti case, is off by 6%, 16%, elevenfold, eightfold and 21%. Four more cases have no calculated rate. Nearly all the rates are of silanes and germanes, and none is of Mo, W, Ru, Rh or Ir, nor of an exchange between centres, a silylation, an addition to an oxo or a transfer of O.", "In 47 random cases with a rate, most of them small, a separate search from other random starts gave one over ten times higher in 1 (2%), by 300,000 times, and over ten times lower in 2.", "DFT refines only the potential's lowest saddle for a stage, unless that fails. "], "molecules": {"Rh(hfac)(CO)2": {"spin": "singlet", "reacting_bonds": ["Rh–O 2.05 Å, order 0.37; summed over that group's 2 donor atoms, 0.74"], "charges_e": ["Rh +0.25"], "dipole_D": 1.22, "symmetry_number": 2}, "AlH(CH3)2": {"spin": "singlet", "reacting_bonds": ["Al–H 1.59 Å, order 0.94"], "charges_e": ["Al +0.55"], "dipole_D": 0.75, "symmetry_number": 2}, "RhH(CO)2": {"spin": "singlet", "reacting_bonds": ["Rh–H 1.52 Å, order 0.92"], "charges_e": ["Rh +0.08"], "dipole_D": 1.56, "symmetry_number": 1}, "Al(hfac)(CH3)2": {"spin": "singlet", "reacting_bonds": ["Al–O 1.88 Å, order 0.62; summed over that group's 2 donor atoms, 1.23"], "charges_e": ["Al +0.52"], "dipole_D": 1.15, "symmetry_number": 2}}, "reaction_enthalpy_at_298_K_kJ_mol": {"ωB97M-V": -91.7, "PW6B95-D3(BJ)": -93.6, "PBE0-D3(BJ)": -90.3, "r²SCAN-D4": -81.9, "range": "11.7 kJ/mol, 13% of their mean size", "signs": "agree"}, "of_which_zero_point_kJ_mol": 0.9, "reaction_entropy_at_298_K_J_mol_K": 13.1, "ωB97M-V_reaction_free_energy_at_1_bar_kJ_mol": {"100 °C": -96.8, "200 °C": -98.6, "300 °C": -100.5, "400 °C": -102.5}, "paths": [{"whole_spin": "singlet", "tries": 264, "path": "The lowest found. A lower one may exist.", "stages": [{"imaginary_mode_cm-1": "120i", "enthalpy_over_the_free_reactants_at_298_K_kJ_mol": {"ωB97M-V": -30.9, "PW6B95-D3(BJ)": -30.5, "PBE0-D3(BJ)": -27.7, "r²SCAN-D4": -30.7, "range": "3.2 kJ/mol, 11% of their mean size", "signs": "agree"}, "of_which_zero_point_kJ_mol": 4.1, "entropy_at_298_K_J_mol_K": -183.8, "parting": ["Rh–O 2.05 Å, order 0.36; summed over that group's 2 donor atoms, 0.73", "Al–H 1.61 Å, order 0.82"], "forming": ["Rh–H 2.70 Å, order 0.11", "Al–O 2.62 Å, order 0.05"], "other_bonds_between_the_two": ["Rh–Al 2.91 Å, order 0.17"], "charge_on_the_first_reactants_atoms_e": 0.2, "structure_Å": "Rh 0.00 0.00 0.00; C 0.57 0.43 -1.74; O 0.94 0.68 -2.78; C -0.65 1.74 0.24; O -1.08 2.78 0.39; O 0.53 -1.97 -0.29; C 0.33 -2.91 0.51; C -0.26 -2.85 1.79; H -0.39 -3.78 2.35; C -0.62 -1.65 2.39; O -0.51 -0.47 1.92; C -1.28 -1.68 3.78; F -2.60 -1.47 3.65; F -0.78 -0.72 4.57; F -1.10 -2.85 4.40; C 0.86 -4.27 0.00; F 0.46 -4.48 -1.26; F 0.43 -5.29 0.75; F 2.20 -4.26 0.02; Al 1.91 0.51 2.13; C 1.23 2.12 2.99; H 1.90 2.41 3.82; H 0.24 1.96 3.44; H 1.16 2.99 2.32; C 2.44 -1.07 3.16; H 3.46 -0.90 3.53; H 1.81 -1.28 4.04; H 2.49 -1.99 2.55; H 2.55 0.59 0.66"}, {"saddle_between": "an intermediate with both the old and the new bonds and the products' complex, by descents on the potential, whose saddle is like this one", "imaginary_mode_cm-1": "68i", "enthalpy_over_the_free_reactants_at_298_K_kJ_mol": {"ωB97M-V": -122.1, "PW6B95-D3(BJ)": -123.5, "PBE0-D3(BJ)": -120.1, "r²SCAN-D4": -121.6, "range": "3.4 kJ/mol, 3% of their mean size", "signs": "agree"}, "of_which_zero_point_kJ_mol": 7.3, "entropy_at_298_K_J_mol_K": -185.5, "parting": ["Rh–O 2.09 Å, order 0.19", "Al–H 1.96 Å, order 0.23"], "forming": ["Rh–H 1.62 Å, order 0.65", "Al–O 1.91 Å, order 0.56; summed over that group's 2 donor atoms, 0.71"], "other_bonds_between_the_two": ["Rh–Al 2.65 Å, order 0.27"], "charge_on_the_first_reactants_atoms_e": 0.09, "structure_Å": "Rh 0.00 0.00 0.00; C -0.57 1.23 -1.25; O -0.96 1.98 -2.00; C 1.63 0.99 0.46; O 2.54 1.61 0.74; O 0.06 -1.44 1.51; C 0.69 -1.75 2.56; C 0.24 -1.53 3.86; H 0.83 -1.87 4.71; C -0.94 -0.79 4.08; O -1.71 -0.32 3.21; C -1.34 -0.43 5.53; F -2.61 -0.79 5.75; F -1.24 0.90 5.71; F -0.57 -1.04 6.44; C 2.05 -2.43 2.32; F 1.87 -3.57 1.65; F 2.69 -2.71 3.46; F 2.83 -1.62 1.59; Al -2.17 -0.60 1.38; C -2.94 -2.40 1.34; H -3.66 -2.54 2.17; H -2.18 -3.19 1.43; H -3.49 -2.58 0.40; C -3.18 1.05 1.07; H -3.55 1.10 0.04; H -4.05 1.11 1.75; H -2.56 1.95 1.24; H -1.37 -0.77 -0.40"}], "lowest_complexes_found": [{"what": "the products' complex", "enthalpy_over_the_free_reactants_at_298_K_kJ_mol": {"ωB97M-V": -215.9, "PW6B95-D3(BJ)": -214.9, "PBE0-D3(BJ)": -215.9, "r²SCAN-D4": -217.5, "range": "2.6 kJ/mol, 1% of their mean size", "signs": "agree"}, "entropy_at_298_K_J_mol_K": -189.2, "parting": ["Rh–O 3.24 Å, order 0.00", "Al–H 1.93 Å, order 0.28"], "forming": ["Rh–H 1.64 Å, order 0.64", "Al–O 1.88 Å, order 0.66; summed over that group's 2 donor atoms, 1.29"], "other_bonds_between_the_two": ["Rh–Al 2.39 Å, order 0.53", "Rh–C 2.13 Å, order 0.68"], "charge_on_the_first_reactants_atoms_e": 0.0}, {"what": "an intermediate with both the old and the new bonds", "enthalpy_over_the_free_reactants_at_298_K_kJ_mol": {"ωB97M-V": -135.9, "PW6B95-D3(BJ)": -135.8, "PBE0-D3(BJ)": -135.9, "r²SCAN-D4": -137.2, "range": "1.4 kJ/mol, 1% of their mean size", "signs": "agree"}, "entropy_at_298_K_J_mol_K": -169.3, "parting": ["Rh–O 2.09 Å, order 0.27", "Al–H 1.88 Å, order 0.27"], "forming": ["Rh–H 1.63 Å, order 0.64", "Al–O 1.84 Å, order 0.64"], "other_bonds_between_the_two": ["Rh–Al 2.63 Å, order 0.31"], "charge_on_the_first_reactants_atoms_e": 0.07}, {"what": "the reactants' complex", "enthalpy_over_the_free_reactants_at_298_K_kJ_mol": {"ωB97M-V": -82.9, "PW6B95-D3(BJ)": -84.6, "PBE0-D3(BJ)": -83.3, "r²SCAN-D4": -91.0, "range": "8.1 kJ/mol, 9% of their mean size", "signs": "agree"}, "entropy_at_298_K_J_mol_K": -185.3, "parting": ["Rh–O 2.08 Å, order 0.30", "Al–H 1.59 Å, order 0.95"], "forming": ["Rh–H 3.41 Å, order 0.02", "Al–O 1.85 Å, order 0.63"], "other_bonds_between_the_two": ["Rh–Al 2.47 Å, order 0.49", "Rh–C 2.08 Å, order 0.93"], "charge_on_the_first_reactants_atoms_e": 0.13}]}], "rates": {"°C": [100, 200, 300, 400], "log10_rate_constant_cm3_per_molecule_and_s": {"ωB97M-V": [-11.7, -12.5, -12.9, -13.2], "PW6B95-D3(BJ)": [-11.8, -12.5, -13.0, -13.3], "PBE0-D3(BJ)": [-12.2, -12.8, -13.2, -13.5], "r²SCAN-D4": [-11.8, -12.5, -12.9, -13.2], "range": [0.5, 0.3, 0.3, 0.3]}, "ωB97M-V_log10_chance_per_collision": [-2.2, -3.0, -3.5, -3.8], "ωB97M-V_limited_at_300_°C_by": "a saddle", "ωB97M-V_tunnelling_factor_at_the_highest_saddle": [1.0, 1.0, 1.0, 1.0]}, "doubts": ["Some of these results are doubtful; see the notes after them."], "notes_on_the_results": {"doubts": ["Its highest saddle lies below the free reactants in electronic energy, where transition-state theory overstates the rate. No barrier was sought on the way into the complex before it."]}, "run_times": ["search over shapes, conformers and spins, with the learned potential OrbMol-v2, 4 runs (6 to 23 atoms): 15 to 76 s each on 4 vCPUs (AMD EPYC, Intel Xeon).", "ωB97X-D3(BJ) relaxations and vibrations, and single points in four functionals, in PySCF (19 atoms): 2,607 s on 32 vCPUs (Intel Xeon).", "ωB97X-D3(BJ) relaxations and vibrations, and single points in four functionals, in PySCF (10 atoms): 106 s on 4 vCPUs (AMD EPYC).", "ωB97X-D3(BJ) relaxations and vibrations, and single points in four functionals, in PySCF, 2 runs (6 to 23 atoms): 927 to 3,074 s each on 16 vCPUs (AMD EPYC).", "search for a reaction's path, with the learned potential OrbMol-v2, 3 runs (29 atoms): 1,707 to 2,313 s each on 16 vCPUs (AMD EPYC).", "ωB97X-D3(BJ) saddle search and vibrations, and single points in four functionals, in PySCF, 2 runs (29 atoms): 6,959 to 7,910 s each on 32 vCPUs (AMD EPYC).", "ωB97X-D3(BJ) relaxation of a complex, its vibrations, and single points in four functionals, in PySCF, 3 runs (29 atoms): 8,704 to 16,560 s each on 32 vCPUs (AMD EPYC)."]}